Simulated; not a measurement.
{"film": "amorphous In–Ga–Zn oxide (In:Ga:Zn = 3:1:1)", "defect": "one F in place of an O", "series": "F atoms in place of O in amorphous In–Ga–Zn oxide (In:Ga:Zn = 3:1:1), from site to site", "method": "Plane-wave PAW DFT in our DFT code, at the one k-point (¼, ¼, ¼) and at the film's own fixed lattice. r²SCAN found the structures, with the middle of a smooth cutoff at 330 eV in the searches and then at 540 eV. HSE06, DD-PBE0 and HISS are single points at those structures, at 510 eV. DD-PBE0 has 1/ε∞ = 0.26 of exact exchange, by the film's calculated ε∞, and HISS is a double range-separated hybrid. An even number of electrons was relaxed without spin, and then tested for a lower magnetic state in r²SCAN, but not in the hybrids. \"HSE06, relaxed\" is no single point, but has each structure converged again in HSE06. At each charge DFT relaxed starting structures about the site. Where a first round of those gave a form of the wanted sort, with an even number of electrons, a learned potential proposed more. The lowest form of that sort was taken, which needn't be the lowest in the cell. Where hops were searched, it then settled, step by step, into any lower minimum that it reaches with its charge kept, either over less than 0.2 eV or, if that minimum is no hop away, by a way no higher than its lowest hop. The film wasn't annealed about it. At +1 it's the ion F⁻ at the chosen O's site, or within 2.5 Å of it. At −1, r²SCAN searched for a form that traps two further electrons on metals, of which one lies within 4.2 Å of that site or of the ion. Where there is none, or the level (+1/−1) lies over the conduction edge, it's a shallow donor as far as this search shows, and any such trap is at most metastable. Its starts had the ion at or beside its site, so that form and level are for an ion that has had no time to diffuse away. Parting into a neutral vacancy and a distant ion is often lower, and is estimated apart, where both were calculated. That adds the vacancy's formation energy to that of the added ion that is its cell's lowest in r²SCAN, with no interaction or barrier. Charge 0 wasn't searched, since all three traps of one electron that we tested gave it to the band in a larger cell. A hop moves the defect by over 1.5 Å, or changes which anions are bonded to each other. It keeps its charge all the way, and in r²SCAN has a barrier back of at least 0.15 eV. Ways on which the charge leaves for a band weren't aimed at, and don't count. A move of under 2.5 Å counts only if the ion both loses a metal and gains one. Changing places with an O was hardly searched. A hop may only cross the void that it's in, and leaving that can take several times as much, so the lowest doesn't show how mobile it is. Its hops were aimed at places between the film's atoms. Most leave its own site vacant, though an O may move in. Those by way of a second vacancy, which may be far lower, weren't searched. A hop's barrier is r²SCAN's highest saddle over the start, with no zero-point energy or correction for images. Where it has several, those within 0.1 eV of that one were tested too, and some lower ones, as where its prefactor is large. Its rate adds the waiting time over any of them that lengthens the wait by a quarter or more in some method. An untested one may still be the slowest. A rate is along that one way, and counts no time in any minimum but the start. A hop's end may fall further. A single hop may be undone, so these aren't the activation energies of diffusion. Climbing-image nudged elastic bands (NEBs) ran towards the likeliest neighbouring minima. A saddle was sought at each hump, and any that converged was relaxed down both sides, until saddles, or NEBs with no hump, joined the two ends, or a few rounds had run. The lowest hops found are given, with each sort of end in turn. Rates are from harmonic transition-state theory with quantum modes and no thermal expansion, times Skodje and Truhlar's tunnelling factor for a parabolic barrier. A prefactor is one saddle's rate divided by exp(−barrier/kT), so it includes the zero-point energy, which the barrier leaves out. Every method's rate has r²SCAN's prefactor, in which any other mode within 15 cm⁻¹ of zero counts as 15. The modes are the whole cell's, at the lower cutoff. Structures and charges are r²SCAN's. A way that was still unjoined after a few rounds of NEBs was dropped, unless those put it under every joined hop, in which case more were run. In, Ga and Zn count as bonded to O, F or N within 2.65, 2.35 and 2.5 Å, and to Cl within 0.35 more. Two anions are bonded within 2.1 Å, or 2.3 with Cl. A metal's count of O leaves out an added O₂. Its bond to O is broken or made if it passes that length by 0.15 Å on both sides.", "film's_making": "The film is modelled by 8 cubic, periodic and stoichiometric cells of 168 atoms, with no surface and no hydrogen of their own. A learned potential cooled each from a melt, at 10 K/ps from 1,900 to 700 K, at no pressure. r²SCAN relaxed the cells to zero pressure, though a cube keeps a shear stress of about 1 GPa, and aged them: it put a vacancy (neutral, and +2) or a proton at each O, or a hydride beside each metal atom, relaxed, undid that and relaxed again, and kept any form that was over 0.04 eV lower with no O–O or metal–metal bond. A wider search can still find lower ones. A sputtered or ALD film isn't made so, and its structure may differ.", "known_errors": "At 14 sites of seven such defects in two compositions, r²SCAN's search was repeated with about twice the starts and paths. Two, of F and Cl in an O's place, found lower starts and hadn't ended. Of the others' 14 lowest barriers, eight stayed within 0.05 eV, and six fell, by 3 to 23%, so a lower hop is often missed. Converged again in cells four times as large, in r²SCAN at the lower cutoff, 13 barriers moved by 0.06 eV (root mean square; 4% of their mean), and one of them by about 20%. Another, which moves 26 atoms, didn't converge there. At the same structures, 94 r²SCAN barriers, none of them O₂'s, differed in VASP by 0.05 eV (root mean square; 4% of their mean), and the oxide ion's by 9%. Against the RPA at the same structures, 131 barriers of F, Cl, N₂ and the oxide ion differed by 8% in r²SCAN, 4% in HSE06, 5% in DD-PBE0 and 14% in HISS (root mean squares, over their mean of 1.3 eV). These defects' prefactors weren't tested, and nor was the harmonic approximation.", "lab_check": "We know of no measured barrier or rate that is surely this defect's, so these values are unchecked.", "cell": {"atoms": "In42 Ga14 Zn14 O98", "side_Å": 12.91, "film's_density_g/cm³": 6.27}, "site": "cell 2, site 106 (In3), an O that was chosen at random, apart from its cell's others", "charges": [{"charge": "+1", "start": {"it_is": "a fluoride ion", "its_anions": [{"atom": "F", "its_metals_(and_how_many_O_each_has)": "In at 2.13 Å (5 O), In at 2.19 Å (5 O), In at 2.25 Å (5 O)", "Bader_charge_e": -0.8}]}, "search": "18 relaxations at neighbouring places, 16 NEBs and 14 saddles, some of which may be the same", "hops": [{"hop": "F moves to another place", "its_move_Å": 3.52, "its_metals": {"kept": "none", "lost": "In3", "gained": "In2"}, "from_its_site_at_the_start_and_the_end_Å": [0.1, 3.5], "an_O_ends_within_1_Å_of_where_it_was": false, "saddles_on_the_way": 1, "film's_change": {"furthest_move": "F by 3.52 Å", "move_over_0.5_Å": "1 F and 1 O", "bonds_broken": "3 In–O and 1 Zn–O"}, "saddle": {"its_unstable_mode_moves_most": "F", "its_anions": [{"atom": "F", "its_metals_(and_how_many_O_each_has)": "In at 2.12 Å (5 O), In at 2.17 Å (5 O)", "Bader_charge_e": -0.8}], "atoms_within_3.5_Å_of_the_moving_F_xyz": "F 0.00 0.00 0.00; In -0.54 -1.62 -1.25; In 1.20 1.81 0.00; O 1.10 0.79 1.99; O -0.43 -1.64 1.88; O -2.11 -0.31 -1.45; In 1.68 -1.39 1.53; O 1.03 -0.25 -2.45; O -0.37 2.38 -1.27; In -0.77 0.26 2.72; O 1.01 -2.79 -0.38; O 3.15 -0.59 0.11; In -0.22 1.27 -3.04", "imaginary_wavenumber_cm⁻¹": 89}, "end": {"it_is": "a fluoride ion", "its_anions": [{"atom": "F", "its_metals_(and_how_many_O_each_has)": "In at 2.20 Å (5 O), In at 2.22 Å (5 O)", "Bader_charge_e": -0.82}]}, "end_over_the_start_eV": {"r²SCAN": 1.85, "HSE06": 1.88, "DD-PBE0": 1.9, "HISS": 2.05, "HSE06, relaxed": 1.88}, "barrier_eV": {"r²SCAN": 2.45, "HSE06": 2.42, "DD-PBE0": 2.43, "HISS": 2.49, "HSE06, relaxed": 2.41}, "barrier's_range_across_methods": {"eV": 0.08, "percent_of_their_mean": 3}, "zero-point_change_eV": -0.01, "rates": {"100 °C": {"prefactor_THz": 82.0, "log10_of_the_rate_per_second": {"r²SCAN": -19.2, "HSE06": -18.7, "DD-PBE0": -18.9, "HISS": -19.7, "HSE06, relaxed": -18.6}, "range_in_decades": 1.0}, "250 °C": {"prefactor_THz": 90.0, "log10_of_the_rate_per_second": {"r²SCAN": -9.6, "HSE06": -9.3, "DD-PBE0": -9.4, "HISS": -10.0, "HSE06, relaxed": -9.3}, "range_in_decades": 0.7}, "400 °C": {"prefactor_THz": 95.0, "log10_of_the_rate_per_second": {"r²SCAN": -4.4, "HSE06": -4.1, "DD-PBE0": -4.2, "HISS": -4.6, "HSE06, relaxed": -4.1}, "range_in_decades": 0.6}}}], "barriers_of_the_other_hops_that_were_found,_in_r²SCAN_at_the_lower_cutoff_eV": [3.29, 3.43, 3.44]}], "note_on_the_runs": "A run of rough relaxations has up to four, with the time of all and the steps of the longest.", "run_times": ["rough r²SCAN relaxations of a search, in our DFT code, 5 runs (168 atoms): 371 to 1,130 s each on 4 vCPUs (AMD EPYC, AMD EPYC 9755).", "rough r²SCAN bands, with their saddles and descents, in our DFT code, 16 runs (168 atoms): 228 to 5,544 s each on 4 vCPUs (AMD EPYC, AMD EPYC 9755, Intel Xeon).", "r²SCAN saddle search and single point, in our DFT code (168 atoms): 263 s on 8 vCPUs (AMD EPYC 9755).", "single points in HSE06, DD-PBE0, HISS, with the search for lower states, in our DFT code, 2 runs (168 atoms): 42 s each on one H100.", "HSE06 saddle search and single point, in our DFT code (168 atoms): 31 s on one H100.", "r²SCAN relaxation and single point, in our DFT code (168 atoms): 218 s on 8 vCPUs (AMD EPYC 9755).", "HSE06 relaxation and single point, in our DFT code (168 atoms): 23 s on one H100.", "the whole cell's rough r²SCAN force constants, by finite differences, in our DFT code, 2 runs (168 atoms): 196 to 209 s each on one H100."]}